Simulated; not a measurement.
{"formula": "Sr3AlN3", "space_group": "P2_1/c", "property": "orbital make-up of the electronic states", "method": {"name": "r²SCAN, with Löwdin's projections of the states", "program": "our DFT code", "known_error": "In our tests on 61 crystals, our DFT code and VASP agreed within 0.05 eV on a centre and 1 point on a share nine times in ten, but another choice of orbitals often changes a share by 10 to 60% of itself, and typically moves a centre by 0.1 eV, or by 0.3 for an early metal's d and 0.7 for a metal's p."}, "notes": ["Our DFT code projects the states on free atoms' orbitals, made orthogonal by Löwdin's method, and our own script averages over energy, so counts and shares are approximate.", "A shell's centre is the mean energy of the middle 80% of its filled states, over all its element's atoms, and its marks are the means around their 10% and 90% points. Its count includes its share of the bonds, so a formally empty shell has one too.", "What a shell has below the lowest energy that is counted, as in the 2s bands of N, O and F, is left out, so its count can be short.", "Energies are from the valence-band top, and states are counted down to −12 eV. A shell may have gaps between its marks, so its centre is a mean and needn't be a level. Weight in a distant band can pull a mark far out, and the centre too.", "The shares of the highest filled and the lowest empty state are means over any states that are degenerate with them. Those within 0.3 eV can differ, since a flatter band nearby can outweigh that state.", "The empty d shell of Sr is projected on for the shares, and not for the counts.", "The d shell of Sr is wide enough to take in part of the neighbours' states, so its weight in the filled states can be too high.", "The remaining notes are on the crystal's structure and ground state.", "The gap in r²SCAN is typically 20 to 30% too narrow, by our tests."], "caution": "Some of these results are doubtful; see the notes after them.", "structure": {"cell": {"a": 7.284, "b": 6.427, "c": 10.209, "beta": 94.16}, "sites": [["Sr", "4e", 0.0583, 0.141, 0.1512], ["Sr", "4e", 0.3567, 0.7028, 0.7998], ["Sr", "4e", 0.362, 0.1996, 0.9299], ["Al", "4e", 0.1551, 0.5854, 0.0605], ["N", "4e", 0.1, 0.0426, 0.3908], ["N", "4e", 0.2505, 0.6384, 0.5333], ["N", "4e", 0.3224, 0.0661, 0.6784]], "relaxed_in": "r²SCAN", "starting_structure": "a guess, made by putting other elements into another crystal's structure, and relaxing or resizing it with learned potentials"}, "values": {"filled_shells": {"Al 3p": {"electrons_per_atom": 1.0, "centre_eV": -2.33, "lower_mark_eV": -4.7, "upper_mark_eV": -1.3}, "N 2p": {"electrons_per_atom": 4.7, "centre_eV": -1.29, "lower_mark_eV": -3.2, "upper_mark_eV": -0.3}}, "shares_within_0.3_eV_of_the_valence_band_top_percent": {"N 2p": 84, "Sr 4d": 11, "the rest": 4}, "shares_within_0.3_eV_of_the_conduction_band_bottom_percent": {"Sr 4d": 41, "N 2p": 6, "Al 3p": 2, "the rest": 52}, "shares_of_the_highest_filled_state_percent": {"N 2p": 87, "Sr 4d": 8, "the rest": 5}, "shares_of_the_lowest_empty_state_percent": {"Sr 4d": 8, "N 2p": 1, "the rest": 91}}, "ground_state": {"method": "r²SCAN", "program": "our DFT code", "energy_above_hull_meV_per_atom": 14, "magnetic_order": "none"}, "notes_on_the_results": {"notes": ["The rest of the states lies in shells that aren't named, such as most elements' outer s, or in no orbital, as between the atoms. At the conduction-band bottom it is so large that the named shells are a poor description. Most metals' empty p shells aren't projected on, so their neighbours' counts and shares take in part of that weight.", "The remaining notes are on the crystal's structure and ground state.", "Learned potentials relaxed some other structures of this formula and put them higher, and DFT didn't calculate them, so one may still be lower."]}, "run_times": {"this_property": ["Our DFT code, r²SCAN single point with density of states, 2 runs (28 atoms, 48 k-points, 432-point k-mesh for the density of states): 72 to 78 s each on 16 vCPUs (AMD EPYC).", "Of these, the runs added for the analysis of the shells (methods run: r²SCAN) used 19 vCPU-minutes.", "Of these, the runs added for the analysis of the band edges (methods run: r²SCAN) used 21 vCPU-minutes.", "A calculation may also rest on runs that weren't added for it."]}}